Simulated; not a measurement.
{"formula": "Sr2(BO3)Br", "space_group": "P-3m1", "property": "band gap", "method": {"name": "HSE06, without phonons or spin–orbit coupling, but for the values that name the coupling", "program": "dft", "known_error": "In our tests on crystals other than halides to which it gave 4 to 6 eV, HSE06 missed 14 measured band gaps by 0.4 eV on average, nearly always too narrow, and 28 edges of absorption by as much, either way."}, "values": {"band_gap_eV": 4.72, "gap_type": "direct", "valence_top_at": "Γ", "conduction_bottom_at": "Γ", "least_direct_gap_eV": 4.72, "band_gap_with_spin_orbit_eV": 4.72}, "structure": {"cell": {"a": 5.305, "c": 10.413}, "sites": [["Sr", "2d", "1/3", "2/3", 0.0713], ["Sr", "2d", "1/3", "2/3", 0.7048], ["B", "2c", 0, 0, 0.1318], ["O", "6i", 0.1503, 0.8497, 0.8693], ["Br", "2d", "1/3", "2/3", 0.3864]], "relaxed_in": "r²SCAN", "starting_structure": "a guess, made by putting other elements into another crystal's structure, and relaxing or resizing it with learned potentials"}, "ground_state": {"method": "r²SCAN", "program": "dft", "energy_above_hull_meV_per_atom": 0, "band_gap_eV": 3.79, "magnetic_order": "none"}, "notes_on_the_results": {"notes": ["The valence bands are as high at A, to within 0.01 eV.", "Spin–orbit coupling doesn't change the gap in r²SCAN on this structure, and so is taken not to change HSE06's."]}, "run_times": {"this_property": ["HSE06 single point with band energies (14 atoms, 36 k-points, bands at 1 k-point): 6 s on 16 vCPUs (AMD EPYC).", "r²SCAN+SOC single point with band energies (14 atoms, 75 k-points, with a search for the band edges over many further k-points): 20 s on 16 vCPUs (Intel Xeon).", "Together these used 6.9 vCPU-minutes.", "Of these, the runs added for a study of the band edges with spin–orbit coupling (methods run: r²SCAN+SOC) used 5.3 vCPU-minutes.", "A calculation may also rest on runs that weren't added for it."]}}